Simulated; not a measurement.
{"property": "nucleation of a metal on a surface: a small cluster, flat against heaped", "metal": "Ti", "atoms": 5, "substrate": "Ta(110)", "series": ["Ti clusters on Ta(110), by the number of atoms", "Clusters of 5 atoms on Ta(110), by the metal", "Clusters of 5 Ti atoms, by the substrate"], "slab": "The slab was cut from the bulk crystal, and its lowest 48 atoms are held. Its cell has 96 atoms.", "method": "Plane-wave PAW DFT, with a dipole correction, a 3×3 k-mesh and 0.15 eV of Gaussian smearing, from which the energies are extrapolated to none. r²SCAN+rVV10 (cutoff 450 eV) chose the structures. RPBE (420 eV) and PBEsol (420 eV) relaxed those again wherever they give a value, with no wider search. Each of these has its own lattice constant. In the DFT code each final energy had a search for lower electronic states with collinear spins, which doesn't try every magnetic order. There is no spin–orbit, zero-point or thermal term, and no vibrations were calculated. The free atom is in each method's lowest state, which needn't be the real atom's.", "search": "The learned potentials PET-MAD-S v1.6.0 and PET-OMat-S v1.0.0 (with D3) relaxed 200 random, grown and altered starts, and any that split or came within 4.3 Å of its periodic image was dropped. r²SCAN+rVV10 at 450 eV on a 2×2 k-mesh shifted off Γ began to relax 11 of their low structures, and went on with 4, of which 2 had the full settings. A potential also chose some of the relaxations' steps, but every structure here ends on DFT's own forces (at most 0.06 eV/Å, or 0.08 in the other relaxed methods).", "definitions": "A cluster is heaped if an atom sits on top of others, or stands over 1.2 Å above one and clearly further from the slab, so an upright one counts. Any other is called flat, and can be tilted, puckered or even three-dimensional. Either may be a saddle. One under which a bond of the slab has parted counts apart, as reacted. Reactions, alloying and defects weren't searched for. But for their difference, the energies are of the lower of flat and heaped, and a positive binding is a gain.", "known_errors": "This method missed our own marks against measurements. In r²SCAN+rVV10, dimers' binding on metals had a median error of 47% (0.09 eV; always guessing the measured median gives 34%), too strong in 6 of 14, with the right sign in 10 of 11 changes over 0.1 eV. Lone atoms' binding, nearly all on metals, had a median error of 26% (0.53 eV; always guessing the measured median gives 15%), too strong in 21 of 26, with the right sign in 48 of 62 changes over 0.1 eV. Whether the flat cluster of six is the lower gave the observed wetting in 50 of 59 pairs, and wrongly said 'wets' in 9 and 'does not wet' in 0, while guessing that metals alone are wetted gets 50. No nitride, silica or passivated face was among these. A search of twice the effort from another seed, on 25 random pairs of this sort, ended over 0.1 eV lower for 8 of 129 structures and as much higher for 1 (by at most 1.2 eV, or 11% of that one's binding against free atoms). It found 6 forms that the first hadn't, and missed 3. With a denser mesh (and a metal one layer thicker) or a wider sheet, the binding per atom of 12 clusters of four against free atoms moved by at most 0.09 eV (2%). Heaped less flat moved by at most 0.11 eV (10% of its mean size), but for one case whose new search missed the lowest heap, by 2.0 eV.", "energies_eV": {"heaped less flat, for the whole cluster (positive if flat is lower)": {"r²SCAN+rVV10": 1.6, "RPBE": 1.43, "PBEsol": 1.53}, "binding per atom, against lone adatoms": {"r²SCAN+rVV10": 0.29, "RPBE": 0.37, "PBEsol": 0.45}, "binding of the last atom, against a lone adatom": {"r²SCAN+rVV10": 0.42, "RPBE": 0.48, "PBEsol": 0.58}, "energy per atom over the bulk metal": {"r²SCAN+rVV10": -0.03, "RPBE": 0.01, "PBEsol": 0.04}, "binding per atom, against free atoms": {"r²SCAN+rVV10": 4.91, "RPBE": 4.81, "PBEsol": 5.78}, "binding against two clusters, of 3 and 2 atoms": {"r²SCAN+rVV10": 0.62, "RPBE": 0.67, "PBEsol": 0.8}}, "agreement_on_the_sign": {"heaped less flat, for the whole cluster (positive if flat is lower)": "all 3 methods agree", "binding per atom, against lone adatoms": "all 3 methods agree"}, "structures_in_r²SCAN+rVV10": {"surface_cell_ang": [[11.41, -8.07], [7.61, 10.76]], "flat": {"shape": "planar", "raised_atoms": 0, "distances_between_neighbours_ang": [2.8, 2.8, 2.89, 2.91, 3.22, 3.33, 3.37], "each_atom's_nearest_in_the_slab_ang": ["Ta 2.60, Ta 2.67", "Ta 2.66, Ta 2.67", "Ta 2.60, Ta 2.66", "Ta 2.62, Ta 2.70", "Ta 2.59, Ta 2.69"], "heights_over_the_clean_slab's_highest_atom_but_H_ang": [2.05, 2.12, 2.03, 2.08, 2.04], "largest_move_of_a_slab_atom_but_H_ang": 0.12, "bader_charge_e": 2.26, "atoms'_Hirshfeld_moments_muB": [-0.8, 1.0, 1.3, 0.9, 1.2], "moment_of_the_cell_muB": 3.5, "work_function_eV": 3.85, "binding_within_the_cluster_lifted_off_and_frozen_eV": 6.6, "binding_of_that_frozen_cluster_to_the_slab_eV": 17.94, "distance_to_its_periodic_image_ang": 6.5, "atoms_from_its_middle_ang": ["Ti 2.09 0.49 -0.01", "Ti -0.80 0.55 0.05", "Ti 1.20 3.26 -0.03", "Ti 0.15 -2.08 0.02", "Ti -2.65 -2.21 -0.02"], "nearest_slab_atoms_ang": ["Ta -1.76 -0.83 -2.01", "Ta 1.11 -0.79 -2.05", "Ta 0.18 1.92 -2.01", "Ta 2.06 4.67 -2.12", "Ta 3.07 1.97 -2.00", "Ta -3.72 -3.51 -2.12", "Ta -0.84 -3.56 -2.01", "Ta 3.99 -0.81 -2.03", "Ta -0.81 4.62 -2.01", "Ta 2.09 -3.49 -2.03", "Ta -4.63 -0.78 -2.02", "Ta -2.74 1.93 -2.02"]}, "heaped": {"shape": "three-dimensional", "raised_atoms": 1, "distances_between_neighbours_ang": [2.51, 2.52, 2.63, 2.64, 3.14, 3.14, 3.14, 3.14], "each_atom's_nearest_in_the_slab_ang": ["Ta 2.49, Ta 2.79", "Ta 2.67, Ta 2.67, Ta 2.97", "Ta 2.49, Ta 2.79", "Ta 2.67, Ta 2.67, Ta 2.98", "Ta 3.15"], "heights_over_the_clean_slab's_highest_atom_but_H_ang": [2.04, 2.11, 2.04, 2.11, 3.38], "largest_move_of_a_slab_atom_but_H_ang": 0.23, "bader_charge_e": 1.83, "atoms'_Hirshfeld_moments_muB": [0.0, 1.1, 0.0, 1.1, 1.5], "moment_of_the_cell_muB": 3.7, "work_function_eV": 3.99, "binding_within_the_cluster_lifted_off_and_frozen_eV": 8.45, "binding_of_that_frozen_cluster_to_the_slab_eV": 14.5, "distance_to_its_periodic_image_ang": 8.9, "atoms_from_its_middle_ang": ["Ti -1.23 -1.74 -0.30", "Ti -1.88 1.33 -0.23", "Ti 1.23 1.74 -0.30", "Ti 1.89 -1.33 -0.23", "Ti 0.00 -0.01 1.05"], "nearest_slab_atoms_ang": ["Ta -1.95 -2.75 -2.46", "Ta 1.95 2.76 -2.46", "Ta 2.89 0.03 -2.29", "Ta -0.94 2.74 -2.29", "Ta 0.94 -2.74 -2.29", "Ta -2.89 -0.03 -2.29", "Ta 0.00 0.00 -2.11", "Ta 3.82 -2.70 -2.30", "Ta -3.82 2.71 -2.30"]}}, "lone_adatom": {"binding_against_the_free_atom_eV": {"r²SCAN+rVV10": 4.61, "RPBE": 4.43, "PBEsol": 5.33}, "in_r²SCAN+rVV10": {"each_atom's_nearest_in_the_slab_ang": ["Ta 2.64, Ta 2.64, Ta 3.02, Ta 3.03"], "heights_over_the_clean_slab's_highest_atom_but_H_ang": [1.97], "largest_move_of_a_slab_atom_but_H_ang": 0.07, "bader_charge_e": 0.54, "atoms'_Hirshfeld_moments_muB": [1.6], "moment_of_the_cell_muB": 2.0, "work_function_eV": 4.56}}, "free_atom's_unpaired_electrons": {"r²SCAN+rVV10": 4.0, "RPBE": 3.7, "PBEsol": 4.0}, "bulk_metal_cohesive_energy_eV": {"r²SCAN+rVV10": 4.87, "RPBE": 4.81, "PBEsol": 5.82}, "clean_slab_in_r²SCAN+rVV10": {"work_function_eV": 4.99}, "other_runs": "Those of the lone adatom, the clean slab and the other references are in this pair's record of two atoms, and each smaller cluster's in its own.", "run_times": ["search for a cluster's structures on the learned potential PET-MAD-S v1.6.0 (101 atoms): 277 s on 8 vCPUs (AMD EPYC).", "search for a cluster's structures on the learned potential PET-OMat-S v1.0.0 (101 atoms): 225 s on 8 vCPUs (AMD EPYC).", "r²SCAN+rVV10 points of a first look at a cluster (first steps chosen on PET-MAD-S v1.6.0, corrected to them), in the DFT code, 6 runs (101 atoms): 532 to 3,497 s each on 32 vCPUs (AMD EPYC, AMD EPYC 9755, Intel Xeon).", "r²SCAN+rVV10 points of a first look at a cluster (first steps chosen on PET-OMat-S v1.0.0, corrected to them), in the DFT code, 2 runs (101 atoms): 1,286 to 1,830 s each on 16 vCPUs (Intel Xeon).", "r²SCAN+rVV10 points of a first look at a cluster (first steps chosen on PET-OMat-S v1.0.0, corrected to them), in the DFT code, 3 runs (101 atoms): 376 to 504 s each on 32 vCPUs (AMD EPYC, Intel Xeon).", "r²SCAN+rVV10 points that relax a cluster (first steps chosen on PET-OMat-S v1.0.0, corrected to them), in the DFT code (101 atoms): 1,313 s on 16 vCPUs (Intel Xeon).", "r²SCAN+rVV10 points that relax a cluster (first steps chosen on PET-MAD-S v1.6.0, corrected to them), in the DFT code (101 atoms): 1,252 s on 32 vCPUs (AMD EPYC 9755).", "r²SCAN+rVV10 points that relax a cluster, with the search for lower states (first steps chosen on PET-MAD-S v1.6.0, corrected to them), in the DFT code, 2 runs (101 atoms): 3,208 to 3,655 s each on 32 vCPUs (Intel Xeon).", "RPBE points that relax a cluster, with the search for lower states (first steps chosen on PET-MAD-S v1.6.0, corrected to them), in the DFT code, 2 runs (101 atoms): 1,620 to 3,294 s each on 32 vCPUs (AMD EPYC 9755, Intel Xeon).", "PBEsol points that relax a cluster, with the search for lower states (first steps chosen on PET-MAD-S v1.6.0, corrected to them), in the DFT code, 2 runs (101 atoms): 593 to 1,099 s each on 32 vCPUs (AMD EPYC 9755, Intel Xeon).", "r²SCAN+rVV10 single points of a cluster lifted off its slab, with the search for lower states, in the DFT code, 2 runs (5 atoms): 655 to 1,162 s each on 8 vCPUs (AMD EPYC, AMD EPYC 9755)."]}